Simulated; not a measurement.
{"formula": "Fr2BiF6", "space_group": "P-3m1", "property": "band gap", "method": {"name": "HSE06, without phonons or spin–orbit coupling, but for the values that name the coupling", "program": "dft", "known_error": "We have no test on such magnets, and in our tests on 44 magnetic insulators of 3d metals HSE06 missed the measured gap by 0.7 eV on average."}, "notes": ["Whether the gap is direct is judged in the zone of the magnetic cell, which is twice as large as the crystal's primitive cell and folds its bands.", "That is with the moments along c, and is only an estimate, since a magnet's band edges may be other states in the two methods.", "The remaining notes are on the crystal's structure and ground state.", "Nearly all the compounds of Fr from which the hull is built are copies of like elements' compounds, so a missing competing phase is likelier than usual.", "r²SCAN can choose the wrong magnetic order, or give one to a crystal that really has none."], "caution": "The crystal's structure or ground state is in some doubt; see the notes after the results.", "structure": {"cell": {"a": 6.636, "c": 5.096}, "sites": [["Fr", "2d", "1/3", "2/3", 0.2974], ["Bi", "1a", 0, 0, 0], ["F", "6i", 0.1568, 0.8432, 0.7732]], "relaxed_in": "r²SCAN", "starting_structure": "a guess, made by putting other elements into another crystal's structure, with its cell estimated from like compounds, by learned potentials and a fit to DFT's volumes"}, "values": {"band_gap_eV": 1.46, "gap_type": "indirect", "least_direct_gap_eV": 1.62, "band_gap_with_spin_orbit_eV": 1.45, "sizes_of_the_largest_moments_within_atomic_spheres_μB": {"Bi": 0.15, "F": 0.12}}, "ground_state": {"method": "r²SCAN", "program": "dft", "energy_above_hull_meV_per_atom": 12, "band_gap_eV": 0.59, "band_gap_with_spin_orbit_eV": 0.58, "magnetic_order": "antiferromagnetic"}, "notes_on_the_results": {"notes": ["The gap with spin–orbit coupling is HSE06's, less the 0.01 eV that the coupling takes from the gap in r²SCAN on this structure.", "The coupling changes the ground state's gap by at most a third, and on average narrows its direct gaps by under a third of the least one, so the bands are taken not to be inverted by it.", "The remaining notes are on the crystal's structure and ground state.", "Each spin is spread over several atoms or lies between them. The spin density's absolute value adds up to 1.11 μB per formula unit, and the moments within atomic spheres, without their signs, to 0.87. The state that counts as parallel spins has a net moment of 1.00 μB per formula unit.", "By the formula's charges, its Bi has a partly filled s shell, so in the real crystal those ions may split into two valences, and have no moments. In our tests the lowest forms of BaBiO₃, SrBiO₃ and BiO₂ had two Bi sites and no moments."]}, "run_times": {"this_property": ["HSE06 single point with band energies (18 atoms, 18 k-points, bands at 5 k-points, spin-polarised): 15 min on 32 vCPUs (Intel Xeon)."]}}